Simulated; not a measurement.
{"series": "Selective deposition: WCl₅ [tungsten pentachloride] on a layer of AcOH [acetic acid] on each surface", "what_changes": "the surface", "about": "These values are gathered from the members' own records, and the series may have further members that aren't given here. A pair of members is compared in the methods that have both. The methods disagree on it if two put it in opposite orders, each by more than any stated margin, and it's otherwise too close to tell if one is within that margin. Signs are counted likewise. A percentage is null where the mean size is within the margin. Agreement between methods doesn't show that they're right.", "quantities": [{"quantity": "the whole precursor's adsorption energy on the full layer, in eV", "methods_and_checks": ["Plane-wave PAW DFT on slabs in the DFT code. Learned potentials proposed the structures, r²SCAN+rVV10 converged them, and any other method is a single point on those. Energies have no zero-point terms. Each member has the fastest of its searched reactions, by transition-state theory at 250 °C and 10 Pa, so the sort can change along the series. A product can fall back until its by-product leaves, or until a further step uses it up, which is assumed to take a second. An H atom that splits off an arriving molecule on a metal is assumed not to return. The layer is one packing in a small periodic cell, on an ideal slab, and a missing molecule repeats in every cell. A real layer has a range of gaps, and boundaries and dirt, and can spread aside to make room. A co-reactant can also change it, as by hydrolysing a silane's remaining ligands. So these numbers don't say whether a real film grows. No barrier in a layer has been checked against a measurement. Forty cases on layers were searched again, from another seed and with twice the effort. In r²SCAN+rVV10, 76 bound states moved by 0.06 eV on average (5% of the binding), and three were lower by 0.2 to 0.9 eV. 126 reactions' tops moved by 0.15 eV (13% of their mean distance from the gas's level): 12 were lower by 0.2 to 1.3 eV, and 14 higher by 0.2 to 1.0. So the fastest rate at 250 °C moved over a hundredfold on 17 of 75 faces. Both searches share their potentials and their rules for sites, and can miss the same path. These are calculated steps on ideal slabs, and no forecast of whether or where a film grows, even where the methods agree. A rule that we built on such steps called 22 of 50 published cases of selective deposition rightly (44%), where always saying “no selectivity” gets 25."], "members": [{"member": "amorphous Al₂O₃ with 7.2 OH per nm²", "r²SCAN+rVV10": -1.46, "rev-vdW-DF2": -1.1, "optB88-vdW": -1.4, "HSE06-D3(BJ)": -1.43}, {"member": "amorphous SiO₂ with 4.1 OH per nm²", "r²SCAN+rVV10": -1.3, "rev-vdW-DF2": -1.08, "optB88-vdW": -1.33, "HSE06-D3(BJ)": -1.27}, {"member": "amorphous Si₃N₄ with 4.3 NH₂ and 4.3 NH per nm²", "r²SCAN+rVV10": -1.04, "rev-vdW-DF2": -0.9, "optB88-vdW": -1.06, "HSE06-D3(BJ)": -1.04}, {"member": "bare TiN(100)", "note": "It's held by a transfer of charge, with no bond, and so this depends on its coverage.", "r²SCAN+rVV10": -1.44, "rev-vdW-DF2": -1.09, "optB88-vdW": -1.34}]}, {"quantity": "the energy of the fastest reaction's top on the full layer, from the reactants, in eV"}, {"quantity": "the whole precursor's adsorption energy on the layer with one molecule missing, in eV", "methods_and_checks": ["Plane-wave PAW DFT on slabs in the DFT code. Learned potentials proposed the structures, r²SCAN+rVV10 converged them, and any other method is a single point on those. Energies have no zero-point terms. Each member has the fastest of its searched reactions, by transition-state theory at 250 °C and 10 Pa, so the sort can change along the series. A product can fall back until its by-product leaves, or until a further step uses it up, which is assumed to take a second. An H atom that splits off an arriving molecule on a metal is assumed not to return. The layer is one packing in a small periodic cell, on an ideal slab, and a missing molecule repeats in every cell. A real layer has a range of gaps, and boundaries and dirt, and can spread aside to make room. A co-reactant can also change it, as by hydrolysing a silane's remaining ligands. So these numbers don't say whether a real film grows. No barrier in a layer has been checked against a measurement. Forty cases on layers were searched again, from another seed and with twice the effort. In r²SCAN+rVV10, 76 bound states moved by 0.06 eV on average (5% of the binding), and three were lower by 0.2 to 0.9 eV. 126 reactions' tops moved by 0.15 eV (13% of their mean distance from the gas's level): 12 were lower by 0.2 to 1.3 eV, and 14 higher by 0.2 to 1.0. So the fastest rate at 250 °C moved over a hundredfold on 17 of 75 faces. Both searches share their potentials and their rules for sites, and can miss the same path. These are calculated steps on ideal slabs, and no forecast of whether or where a film grows, even where the methods agree. A rule that we built on such steps called 22 of 50 published cases of selective deposition rightly (44%), where always saying “no selectivity” gets 25."], "members": [{"member": "amorphous Al₂O₃ with 7.2 OH per nm²", "r²SCAN+rVV10": -1.63, "rev-vdW-DF2": -1.42, "optB88-vdW": -1.7, "HSE06-D3(BJ)": -1.74}, {"member": "amorphous SiO₂ with 4.1 OH per nm²", "r²SCAN+rVV10": -1.29, "rev-vdW-DF2": -1.09, "optB88-vdW": -1.29, "HSE06-D3(BJ)": -1.27}, {"member": "amorphous Si₃N₄ with 4.3 NH₂ and 4.3 NH per nm²", "r²SCAN+rVV10": -1.32, "rev-vdW-DF2": -1.11, "optB88-vdW": -1.33, "HSE06-D3(BJ)": -1.3}, {"member": "bare TiN(100)", "r²SCAN+rVV10": -2.83, "rev-vdW-DF2": -2.21, "optB88-vdW": -2.57}]}, {"quantity": "the energy of the fastest reaction's top on the layer with one molecule missing, from the reactants, in eV"}]}